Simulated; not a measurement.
{"formula": "Ag3Mg4Mo6O24", "space_group": "P-1", "property": "orbital make-up of the electronic states", "method": {"name": "r²SCAN, with Löwdin's projections of the states", "program": "our DFT code", "known_error": "In our tests on 61 crystals, our DFT code and VASP agreed within 0.05 eV on a centre and 1 point on a share nine times in ten, but another choice of orbitals often changes a share by 10 to 60% of itself, and typically moves a centre by 0.1 eV, or by 0.3 for an early metal's d and 0.7 for a metal's p."}, "notes": ["Our DFT code projects the states on free atoms' orbitals, made orthogonal by Löwdin's method, and our own script averages over energy, so counts and shares are approximate.", "A shell's centre is the mean energy of the middle 80% of its filled states, over all its element's atoms, and its marks are the means around their 10% and 90% points. Its count includes its share of the bonds, so a formally empty shell has one too.", "What a shell has below the lowest energy that is counted, as in the 2s bands of N, O and F, is left out, so its count can be short.", "Energies are from the Fermi level, and states are counted down to −12 eV. A shell may have gaps between its marks, so its centre is a mean and needn't be a level. Weight in a distant band can pull a mark far out, and the centre too.", "Densities of states are of both spins, and are converged to about 5%, except beside narrow peaks and in dips. Those at the Fermi level are averaged over about 0.1 eV, so beside a steep edge they take in its tail.", "The rest of the states lies in shells that aren't named, such as most elements' outer s, or in no orbital, as between the atoms. Most metals' empty p shells aren't projected on, so their neighbours' counts and shares take in part of that weight.", "The remaining notes are on the crystal's structure and ground state.", "Without a U, r²SCAN can turn an insulating oxide or halide with moments into a metal.", "r²SCAN can give a metal moments that are too large, or that the real one lacks, and can choose the wrong order."], "caution": "The crystal's structure or ground state is in some doubt; see the notes after the results.", "structure": {"cell": {"a": 6.957, "b": 8.594, "c": 10.32, "alpha": 108.55, "beta": 104.57, "gamma": 102.98}, "sites": [["Ag", "1a", 0, 0, 0], ["Ag", "2i", 0.332, 0.8488, 0.359], ["Mg", "2i", 0.0311, 0.6922, 0.5164], ["Mg", "2i", 0.3747, 0.4651, 0.1039], ["Mo", "2i", 0.1158, 0.5964, 0.8365], ["Mo", "2i", 0.2101, 0.1622, 0.7606], ["Mo", "2i", 0.4098, 0.2492, 0.3653], ["O", "2i", 0.0225, 0.227, 0.6549], ["O", "2i", 0.0804, 0.5583, 0.6497], ["O", "2i", 0.119, 0.513, 0.1501], ["O", "2i", 0.1537, 0.9391, 0.6729], ["O", "2i", 0.1653, 0.8167, 0.927], ["O", "2i", 0.2049, 0.2122, 0.9407], ["O", "2i", 0.2578, 0.3235, 0.4665], ["O", "2i", 0.2745, 0.0247, 0.2543], ["O", "2i", 0.3301, 0.5331, 0.9214], ["O", "2i", 0.3367, 0.7203, 0.5108], ["O", "2i", 0.4321, 0.3576, 0.2496], ["O", "2i", 0.4634, 0.2685, 0.7652]], "relaxed_in": "r²SCAN", "starting_structure": "a guess, made by putting other elements into another crystal's structure, and relaxing or resizing it with learned potentials"}, "values": {"filled_shells": {"Ag 4d": {"electrons_per_atom": 9.6, "centre_eV": -2.33, "lower_mark_eV": -4.4, "upper_mark_eV": -0.9}, "Mo 4d": {"electrons_per_atom": 3.4, "centre_eV": -4.94, "lower_mark_eV": -5.8, "upper_mark_eV": -3.3}, "O 2p": {"electrons_per_atom": 4.9, "centre_eV": -3.32, "lower_mark_eV": -5.5, "upper_mark_eV": -1.5}}, "states_at_the_fermi_level_per_eV_per_atom": 0.23, "mean_states_per_eV_per_atom_in_ranges_from_the_fermi_level": {"−1.5 to 0 eV": 0.31, "−0.3 to 0 eV": 0.19, "0 to 0.3 eV": 0.093, "0 to 1.5 eV": 0.019}, "shares_at_the_fermi_level_percent": {"Ag 4d": 52, "O 2p": 39, "Mo 4d": 4, "the rest": 5}, "states_at_the_fermi_level_per_eV_per_atom_of_its_element": {"Ag 4d": 1.47, "Mo 4d": 0.063, "O 2p": 0.14}}, "ground_state": {"method": "r²SCAN", "program": "our DFT code", "energy_above_hull_meV_per_atom": 1, "magnetic_order": "ferromagnetic", "kind_of_order_is_decided_in_this_method": false}, "notes_on_the_results": {"notes": ["Within 1.5 eV of the Fermi level the density of states, per eV and atom and averaged over about 0.1 eV, is highest (1.24) at the lower end of that range. Within 1.5 eV of the Fermi level it is lowest (0.000) at the upper end of that range.", "The remaining notes are on the crystal's structure and ground state.", "The magnetic order is undecided, since the lowest states are too close to rank with confidence.", "The ground state's Fermi level lies about 0.6 eV above a gap of about 0.4 eV, with 5 electrons between them for every 37 atoms, and about 0.1 eV below a gap of about 2.8 eV, with 1 hole between them for every 37 atoms. A functional without exact exchange, or a high symmetry, can spread out a carrier that the real crystal traps."]}, "run_times": {"this_property": ["Our DFT code, r²SCAN single point with density of states (37 atoms, 120 k-points, 693-point k-mesh for the density of states, spin-polarised): 11 min on 16 vCPUs (AMD EPYC)."]}}